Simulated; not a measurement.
{"material": "P3₁21 GaAsO₄(0001) on Fm-3m Mg₂Sn(111)", "family": "junctions of semiconductors and insulators", "design": {"substrate": "Mg2Sn", "film": "GaAsO4", "fit": 1}, "method": "One abrupt interface between two stoichiometric slabs in vacuum, at 0 K, with the film strained to the substrate. Indices are on the axes of each space group's standard setting. Each crystal was relaxed beforehand in r²SCAN+rVV10 in VASP. The learned potential PET-MAD ranked its faces and endings, and with D3 chose the arrangement, and but for magnetic metals and some other magnets set the film's thinning and inner displacements and each slab's far face, which DFT holds as they are. r²SCAN+rVV10 in our DFT code (PAW, 480 eV, dipole correction) relaxed up to 6 Å on each side of the interface, and the same atoms of each slab alone, for up to three pairs of endings. The values are those of the pair with the highest work of separation less the cost of its two cuts, which is the potential's less what the bare slabs gain in DFT. Band edges are those of the unstrained bulk crystals in HSE06, plus any spin–orbit shift from r²SCAN in VASP, lined up by the atoms' potentials in each slab's middle, and followed to the interface along any field there.", "check_against_measurements": {"summary": "The valence offsets were compared with published measurements on 103 pairs, whatever face was measured, and the conduction offsets on 40, many of them derived from measured gaps. They were 0.91 and 0.93 eV off (root mean square). Half of the valence offsets were within 0.38 eV, but 19 missed by over 1 eV, and the worst by 3.9 eV. Sorted afterwards, those with a face that is said to be made neutral by a partly filled plane, or with a warning of a field, did no better than predicting no change, and those with a gap of over 6 eV were about 1.2 eV off. The work and the dipole are unchecked. About a fifth of the library was added after this comparison: most of its magnets, ordered alloys and semimetals, every crystal of over 24 atoms, and those with Pr, Nd or a noble gas.", "properties": {"valence offset": {"bar": "missed, with a mean error in a change of 0.92 eV, against a bar of 0.35 and 1.76 for predicting no change", "least_change_taken_as_resolved": "0.95 eV"}, "conduction offset": {"bar": "missed, with a mean error in a change of 0.70 eV, against a bar of 0.35 and 1.42 for predicting no change", "least_change_taken_as_resolved": "0.95 eV"}}}, "warnings": ["Nothing tests how far the two crystals would react in time, or whether this interface could be grown. Other faces, endings or oxygen contents can give very different values."], "caution": "Some of these results are doubtful; see the notes after them.", "substrate": {"formula": "Mg2Sn", "space_group": "Fm-3m", "lattice_lengths_A": [6.737, 6.737, 6.737], "face": "(111)", "cells_in_the_ending": 1, "outer_planes_before_relaxing": "Mg, Sn at 1.0 Å, Mg at 1.9 Å", "on_the_relaxed_bare_face": "each element's outermost atom lies at a depth of 0.0 Å for Mg and 0.6 Å for Sn", "hse06_gap_eV": 0.04, "r2scan_rvv10_gap_without_spin_orbit_coupling_eV": 0.2, "spin_orbit_coupling_included": true, "bare_ionisation_energy_eV": 3.21, "bare_electron_affinity_eV": 3.17}, "film": {"formula": "GaAsO4", "space_group": "P3_121", "lattice_lengths_A": [4.926, 4.926, 11.423], "face": "(0001)", "cells_in_the_ending": 4, "outer_planes_before_relaxing": "Ga₂, O₄ at 0.5 Å, O₄ at 1.5 Å, As₄ at 1.9 Å", "on_the_relaxed_bare_face": "each element's outermost atom lies at a depth of 0.0 Å for O, 0.7 Å for Ga and 1.2 Å for As", "note": "The lattice lengths are the unstrained crystal's, and the bare levels the strained film's.", "hse06_gap_eV": 5.31, "r2scan_rvv10_gap_without_spin_orbit_coupling_eV": 4.0, "spin_orbit_coupling_included": true, "bare_ionisation_energy_eV": 8.99, "bare_electron_affinity_eV": 3.68}, "fit": "4 cells of GaAsO₄(0001) on 4 of Mg₂Sn(111), with [2-1-10] along [10-1], in 78.6 Å² and 192 atoms; the film is strained by −3.3% and −3.3% in the plane and +3.2% along its normal", "values": {"work_of_separation_J_per_m2": 2.24, "shortest_distance_across_A": 1.89}, "standard_errors": {}, "definitions": {"work_of_separation_J_per_m2": "The energy to part the interface into two relaxed slabs, with the film still strained.", "shortest_distance_across_A": "The shortest distance between an atom of the substrate and one of the film.", "standard_errors": "Rough allowances for tied endings, a field in a slab, charge in r²SCAN's bands or a semimetal's gap on the k-mesh. They aren't statistical, and leave out the method's own error."}, "search": ["the learned potential PET-MAD, with D3's dispersion, relaxed 32 placings, and has a work of separation of 2.40 J/m² for this one", "Mg₂Sn ends, before relaxing and in one cell of its face, in Mg, Sn at 1.0 Å, Mg at 1.9 Å", "GaAsO₄(0001) is made neutral by a partly filled outer plane, and ends, before relaxing and in 4 cells of its face, in Ga₂, O₄ at 0.5 Å, O₄ at 1.5 Å, As₄ at 1.9 Å", "GaAsO₄ is chiral, and the search may have laid it in either hand"], "bonding": "shortest distance across 1.89 Å (O–Mg, the film's atom first); contacts within 1.17 times their covalent radii and 0.7 Å of both atoms' shortest: O–Mg 12.7 per nm² at 1.89–2.20 Å, Ga–Sn 5.1 per nm² at 2.70–2.82 Å, Ga–Mg 1.3 per nm² at 3.06 Å", "structure": {"cell_A": [[9.528, 0.0, 0.0], [-4.764, 8.252, 0.0], [0.0, 0.0, 56.0]], "symbols": "Mg Sn Mg Mg Sn Mg Mg Sn Mg Mg Sn Mg Mg Sn Mg Mg Sn Mg Mg Sn Mg Mg Sn Mg Mg Sn Mg Mg Sn Mg Mg Sn Mg Mg Sn Mg Mg Sn Mg Mg Sn Mg Mg Sn Mg Mg Sn Mg Mg Sn Mg Mg Sn Mg Mg Sn Mg Mg Sn Mg Mg Sn Mg Mg Sn Mg Mg Sn Mg Mg Sn Mg Ga Ga O O O O O O O O As As As As O O O O O O O O Ga Ga Ga Ga O O O O O O O O As As As As O O O O O O O O Ga Ga Ga Ga O O O O O O O O As As As As O O O O O O O O Ga Ga Ga Ga O O O O O O O O As As As As O O O O O O O O Ga Ga Ga Ga O O O O O O O O As As As As O O O O O O O O Ga Ga", "substrate_atoms": 72, "positions_from_the_learned_potential_A": [[-4.76, 8.25, 7.48], [2.38, 1.37, 8.13], [0.0, 2.75, 9.22], [2.39, 1.37, 11.11], [0.0, 2.75, 12.11], [0.0, 0.0, 13.09], [0.0, 2.75, 15.03], [0.0, 0.0, 16.0], [2.38, 1.38, 16.98], [0.0, 0.0, 18.92], [2.38, 1.38, 19.89], [0.0, 2.75, 20.87], [2.38, 1.38, 22.81], [-0.0, 2.75, 23.78], [-0.0, 0.03, 24.81], [0.01, 2.71, 26.83], [0.02, 0.07, 27.83], [3.18, 3.48, 30.25], [-2.38, 4.13, 7.48], [-0.0, 5.5, 8.13], [-2.38, 6.87, 9.22], [0.0, 5.5, 11.11], [-2.38, 6.88, 12.11], [-2.38, 4.13, 13.09], [-2.38, 6.88, 15.03], [-2.38, 4.13, 16.0], [0.0, 5.5, 16.98], [-2.38, 4.13, 18.92], [0.0, 5.5, 19.89], [-2.38, 6.88, 20.87], [0.0, 5.5, 22.81], [-2.38, 6.88, 23.78], [7.15, 4.08, 24.79], [-2.33, 6.81, 26.64], [-2.34, 4.17, 27.61], [0.17, 5.52, 28.42], [0.0, 8.25, 7.48], [7.15, 1.37, 8.13], [4.77, 2.75, 9.22], [7.15, 1.37, 11.11], [4.76, 2.75, 12.11], [4.76, -0.0, 13.09], [4.76, 2.75, 15.03], [4.76, -0.0, 16.0], [7.15, 1.38, 16.98], [4.76, -0.0, 18.92], [7.15, 1.38, 19.89], [4.76, 2.75, 20.87], [7.15, 1.38, 22.81], [4.76, 2.75, 23.78], [4.8, 0.03, 24.81], [4.84, 2.82, 26.88], [4.84, 0.11, 27.75], [-1.54, 3.3, 30.2], [2.38, 4.13, 7.48], [4.76, 5.5, 8.13], [2.38, 6.87, 9.22], [4.77, 5.5, 11.11], [2.38, 6.88, 12.11], [2.38, 4.13, 13.09], [2.38, 6.88, 15.03], [2.38, 4.13, 16.0], [4.76, 5.5, 16.98], [2.38, 4.13, 18.92], [4.76, 5.5, 19.89], [2.38, 6.88, 20.87], [4.76, 5.5, 22.81], [2.38, 6.88, 23.78], [2.38, 4.06, 24.81], [2.72, 6.61, 26.7], [2.39, 3.99, 27.59], [5.73, 5.91, 29.38], [4.35, 2.02, 47.43], [1.95, 6.15, 47.45], [-0.19, 2.97, 48.48], [4.64, 3.56, 48.46], [2.29, 7.68, 48.47], [-2.73, 7.19, 48.52], [0.11, 5.79, 47.73], [3.87, 5.96, 47.35], [6.31, 1.86, 47.35], [2.49, 1.66, 47.7], [0.07, 4.08, 47.35], [4.82, 4.61, 47.17], [7.25, 0.5, 47.18], [-2.34, 8.23, 47.35], [1.81, 4.31, 46.75], [6.38, 4.88, 46.62], [8.78, 0.79, 46.58], [4.19, 0.21, 46.8], [-0.61, 3.74, 45.83], [4.24, 3.43, 45.92], [1.84, 7.61, 45.94], [-2.97, 7.86, 45.81], [7.21, 3.93, 45.27], [2.58, 3.75, 45.18], [0.17, 7.91, 45.21], [4.84, 8.04, 45.26], [1.87, 2.18, 44.63], [6.61, 2.29, 44.63], [4.22, 6.41, 44.65], [-0.53, 6.36, 44.64], [-2.5, 4.83, 43.67], [2.3, 4.82, 43.73], [4.66, 0.71, 43.73], [-0.11, 0.7, 43.66], [0.89, 1.99, 43.28], [5.66, 1.99, 43.28], [3.27, 6.12, 43.28], [-1.49, 6.12, 43.28], [-0.16, 3.23, 42.84], [4.6, 3.23, 42.84], [2.22, 7.35, 42.84], [-2.54, 7.35, 42.84], [-0.57, 5.88, 41.89], [4.2, 5.88, 41.89], [6.58, 1.75, 41.89], [1.81, 1.75, 41.89], [0.06, 4.26, 41.33], [4.83, 4.26, 41.33], [7.21, 0.13, 41.33], [2.44, 0.13, 41.33], [1.78, 4.48, 40.76], [6.54, 4.48, 40.76], [8.93, 0.35, 40.76], [4.16, 0.35, 40.76], [-0.67, 3.69, 39.75], [4.1, 3.69, 39.75], [1.71, 7.82, 39.75], [-3.05, 7.82, 39.75], [7.24, 3.85, 39.35], [2.47, 3.85, 39.35], [0.09, 7.97, 39.35], [4.85, 7.97, 39.35], [1.93, 2.32, 38.9], [6.69, 2.32, 38.9], [4.31, 6.44, 38.9], [-0.45, 6.44, 38.9], [-2.55, 4.76, 37.95], [2.21, 4.76, 37.95], [4.59, 0.64, 37.95], [-0.17, 0.64, 37.95], [0.92, 1.99, 37.4], [5.69, 1.99, 37.4], [3.3, 6.12, 37.4], [-1.46, 6.12, 37.4], [-0.13, 3.37, 36.82], [4.64, 3.37, 36.82], [2.25, 7.5, 36.82], [-2.51, 7.5, 36.82], [-0.6, 5.77, 35.82], [4.17, 5.77, 35.82], [6.55, 1.65, 35.82], [1.79, 1.65, 35.82], [0.08, 4.29, 35.42], [4.84, 4.29, 35.42], [7.22, 0.16, 35.42], [2.46, 0.16, 35.42], [1.67, 4.59, 34.96], [6.42, 4.6, 34.91], [8.81, 0.45, 34.93], [4.05, 0.45, 34.95], [-0.58, 3.57, 34.04], [4.17, 3.52, 34.07], [1.78, 7.63, 34.07], [-2.98, 7.61, 34.09], [7.21, 3.75, 33.51], [2.43, 3.71, 33.56], [0.06, 7.86, 33.54], [4.82, 7.79, 33.56], [1.83, 2.06, 33.07], [6.6, 2.1, 33.02], [4.09, 6.22, 32.96], [-0.72, 6.31, 32.92], [-2.28, 4.53, 31.76], [2.34, 4.56, 31.87], [4.77, 0.44, 31.89], [0.16, 0.29, 31.86], [1.04, 1.71, 31.62], [5.73, 1.79, 31.6], [3.22, 6.01, 31.54], [-1.34, 5.95, 31.41], [0.1, 2.91, 31.03], [4.85, 3.06, 31.05], [2.25, 7.23, 30.97], [-2.47, 6.95, 30.59], [-0.24, 5.41, 30.3], [4.12, 5.42, 30.26], [6.96, 1.59, 30.4], [2.33, 1.59, 30.47], [7.18, 0.02, 29.32], [2.57, 0.21, 29.2]], "relaxed_positions_A": [[-4.76, 8.25, 7.48], [2.38, 1.37, 8.13], [0.0, 2.75, 9.22], [2.39, 1.37, 11.11], [0.0, 2.75, 12.11], [0.0, 0.0, 13.09], [0.0, 2.75, 15.03], [0.0, 0.0, 16.0], [2.38, 1.38, 16.98], [0.0, 0.0, 18.92], [2.38, 1.38, 19.89], [0.0, 2.75, 20.87], [2.38, 1.38, 22.81], [0.0, 2.75, 23.78], [0.0, 0.04, 24.79], [-0.03, 2.78, 26.74], [-0.02, 0.16, 27.91], [3.21, 3.49, 30.14], [-2.38, 4.13, 7.48], [-0.0, 5.5, 8.13], [-2.38, 6.87, 9.22], [0.0, 5.5, 11.11], [-2.38, 6.88, 12.11], [-2.38, 4.13, 13.09], [-2.38, 6.88, 15.03], [-2.38, 4.13, 16.0], [0.0, 5.5, 16.98], [-2.38, 4.13, 18.92], [0.0, 5.5, 19.89], [-2.38, 6.88, 20.87], [0.0, 5.5, 22.81], [-2.38, 6.88, 23.78], [7.14, 4.09, 24.75], [-2.35, 6.8, 26.62], [-2.39, 4.17, 27.61], [0.12, 5.54, 28.32], [0.0, 8.25, 7.48], [7.15, 1.37, 8.13], [4.77, 2.75, 9.22], [7.15, 1.37, 11.11], [4.76, 2.75, 12.11], [4.76, 0.0, 13.09], [4.76, 2.75, 15.03], [4.76, 0.0, 16.0], [7.15, 1.38, 16.98], [4.76, 0.0, 18.92], [7.15, 1.38, 19.89], [4.76, 2.75, 20.87], [7.15, 1.38, 22.81], [4.76, 2.75, 23.78], [4.8, 0.03, 24.8], [4.78, 2.89, 26.77], [4.83, 0.18, 27.8], [-1.5, 3.25, 30.09], [2.38, 4.13, 7.48], [4.76, 5.5, 8.13], [2.38, 6.87, 9.22], [4.77, 5.5, 11.11], [2.38, 6.88, 12.11], [2.38, 4.13, 13.09], [2.38, 6.88, 15.03], [2.38, 4.13, 16.0], [4.76, 5.5, 16.98], [2.38, 4.13, 18.92], [4.76, 5.5, 19.89], [2.38, 6.88, 20.87], [4.76, 5.5, 22.81], [2.38, 6.88, 23.78], [2.38, 4.06, 24.76], [2.77, 6.58, 26.68], [2.34, 4.01, 27.57], [5.72, 5.91, 29.32], [4.38, 1.98, 47.41], [1.98, 6.1, 47.44], [-0.16, 2.93, 48.46], [4.67, 3.51, 48.45], [2.32, 7.64, 48.46], [-2.7, 7.15, 48.5], [0.14, 5.75, 47.72], [3.9, 5.92, 47.34], [6.35, 1.81, 47.33], [2.52, 1.62, 47.69], [0.1, 4.04, 47.33], [4.85, 4.57, 47.16], [7.28, 0.46, 47.17], [-2.31, 8.18, 47.34], [1.84, 4.27, 46.73], [6.41, 4.83, 46.6], [8.81, 0.75, 46.57], [4.23, 0.16, 46.79], [-0.57, 3.7, 45.81], [4.27, 3.38, 45.91], [1.87, 7.57, 45.92], [-2.94, 7.82, 45.8], [7.24, 3.88, 45.25], [2.61, 3.7, 45.17], [0.2, 7.87, 45.19], [4.88, 8.0, 45.25], [1.9, 2.14, 44.62], [6.64, 2.25, 44.62], [4.25, 6.37, 44.64], [-0.5, 6.32, 44.63], [-2.47, 4.79, 43.66], [2.33, 4.77, 43.71], [4.69, 0.66, 43.72], [-0.08, 0.65, 43.65], [0.92, 1.95, 43.27], [5.69, 1.95, 43.27], [3.31, 6.08, 43.27], [-1.46, 6.08, 43.27], [-0.13, 3.19, 42.83], [4.63, 3.19, 42.83], [2.25, 7.31, 42.83], [-2.51, 7.31, 42.83], [-0.54, 5.84, 41.87], [4.23, 5.84, 41.87], [6.61, 1.71, 41.87], [1.84, 1.71, 41.87], [0.09, 4.21, 41.32], [4.86, 4.21, 41.32], [7.24, 0.09, 41.32], [2.47, 0.09, 41.32], [1.81, 4.44, 40.74], [6.58, 4.44, 40.74], [8.96, 0.31, 40.74], [4.19, 0.31, 40.74], [-0.64, 3.65, 39.73], [4.13, 3.65, 39.73], [1.75, 7.78, 39.73], [-3.02, 7.78, 39.73], [7.27, 3.81, 39.34], [2.5, 3.81, 39.34], [0.12, 7.93, 39.34], [4.88, 7.93, 39.34], [1.96, 2.28, 38.89], [6.72, 2.28, 38.89], [4.34, 6.4, 38.89], [-0.42, 6.4, 38.89], [-2.52, 4.72, 37.94], [2.24, 4.72, 37.94], [4.63, 0.6, 37.94], [-0.14, 0.6, 37.94], [0.95, 1.95, 37.39], [5.72, 1.95, 37.39], [3.34, 6.08, 37.39], [-1.43, 6.08, 37.39], [-0.1, 3.33, 36.81], [4.67, 3.33, 36.81], [2.29, 7.46, 36.81], [-2.48, 7.46, 36.81], [-0.57, 5.73, 35.81], [4.2, 5.73, 35.81], [6.58, 1.61, 35.81], [1.82, 1.61, 35.81], [0.11, 4.25, 35.41], [4.87, 4.25, 35.41], [7.25, 0.12, 35.41], [2.49, 0.12, 35.41], [1.7, 4.53, 34.96], [6.45, 4.54, 34.9], [8.84, 0.39, 34.93], [4.08, 0.38, 34.94], [-0.58, 3.51, 34.06], [4.17, 3.46, 34.1], [1.78, 7.57, 34.09], [-2.97, 7.55, 34.11], [7.25, 3.75, 33.44], [2.46, 3.69, 33.52], [0.08, 7.82, 33.49], [4.85, 7.76, 33.52], [1.83, 2.03, 33.09], [6.6, 2.09, 33.03], [4.12, 6.18, 32.97], [-0.71, 6.28, 32.88], [-2.24, 4.51, 31.71], [2.35, 4.55, 31.87], [4.76, 0.46, 31.88], [0.2, 0.27, 31.85], [1.03, 1.72, 31.63], [5.71, 1.82, 31.61], [3.23, 6.0, 31.54], [-1.33, 5.94, 31.35], [0.02, 2.92, 31.18], [4.79, 3.1, 31.16], [2.26, 7.26, 31.06], [-2.49, 6.94, 30.59], [-0.2, 5.45, 30.24], [4.12, 5.45, 30.23], [6.91, 1.61, 30.4], [2.3, 1.64, 30.48], [7.12, -0.04, 29.34], [2.5, 0.24, 29.17]], "largest_force_eV_per_A": 0.019}, "notes_on_the_results": {"warnings": ["r²SCAN all but closes Mg₂Sn's gap, so its edges are less sure.", "Alone, the slab of GaAsO₄ carries a field, by which its bare levels were moved 0.37 eV.", "GaAsO₄'s bare levels, and so the dipole, are those of its partly filled plane, and may be far from a real surface's. So may the line-up, where the crystals hardly bond.", "In r²SCAN's narrower gaps the two crystals' bands overlap, so charge that passes between them may make the offsets too small.", "The joined cell has rearranged, moving an atom of Mg in Mg₂Sn by 2.7 Å, and another search could end elsewhere.", "The crystals have begun to react or mix, and the values include that. These atoms have lost at least half of their shortest bonds to their own crystal, and are bonded to the other: 2 Mg of Mg₂Sn (from Sn to O).", "Alone, the slab of GaAsO₄ has rearranged, moving an atom of O by 1.4 Å. Its bare levels are that slab's, and the work is measured against it."]}, "run_times": ["structure search with the learned potential PET-MAD and D3 (192 atoms): 639 s on 16 vCPUs (AMD EPYC).", "r²SCAN+rVV10 potentials and edges of a bulk crystal in our DFT code, 2 runs (3 to 18 atoms): 4 to 16 s each on 16 vCPUs (AMD EPYC).", "HSE06 band edges of a bulk crystal in our DFT code, 2 runs (3 to 18 atoms): 6 to 16 s each on 16 vCPUs (AMD EPYC).", "r²SCAN+rVV10 relaxation of a slab in our DFT code, 3 runs (72 to 192 atoms): 45 to 960 s each on 16 vCPUs (Intel Xeon).", "r²SCAN+rVV10 single point of a slab in our DFT code (192 atoms): 257 s on 60 vCPUs (Intel Xeon).", "r²SCAN+rVV10 single point of a slab in our DFT code, 2 runs (72 to 120 atoms): 161 to 223 s each on 16 vCPUs (Intel Xeon)."]}